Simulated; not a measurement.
{"material": "P2₁3 PtAl(111) on I4₁/amd ZrSiO₄(100)", "family": "metals on semiconductors and insulators", "design": {"substrate": "ZrSiO4", "film": "PtAl", "fit": 1}, "method": "One abrupt interface between two stoichiometric slabs in vacuum, at 0 K, with the film strained to the substrate. Indices are on the axes of each space group's standard setting. Each crystal was relaxed beforehand in r²SCAN+rVV10 in VASP. The learned potential PET-MAD ranked its faces and endings, and with D3 chose the arrangement, and but for magnetic metals and some other magnets set the film's thinning and inner displacements and each slab's far face, which DFT holds as they are. r²SCAN+rVV10 in our DFT code (PAW, 480 eV, dipole correction) relaxed up to 6 Å on each side of the interface, and the same atoms of each slab alone, for up to three pairs of endings. The values are those of the pair with the highest work of separation less the cost of its two cuts, which is the potential's less what the bare slabs gain in DFT. Band edges are those of the unstrained bulk crystals in HSE06, plus any spin–orbit shift from r²SCAN in VASP, lined up by the atoms' potentials in each slab's middle, and followed to the interface along any field there.", "check_against_measurements": {"summary": "The barriers were compared with published measurements on 249 pairs, whatever face was measured and with a pair's two barriers related by its measured gap, and were 0.45 eV off for electrons and 0.53 for holes (root mean square), with the largest misses on wide gaps. Their differences between two substrates under one metal beat predicting none, though for electrons only narrowly without the gaps of over 5 eV, but those between two metals on one substrate didn't: they were 0.44 eV off against 0.38, though 70% of those measured at 0.2 eV or more had the right sign. The works were compared with those of 62 pairs, mostly from liquid drops on ceramics or glass and then raised by 28% (the median by which the solid metals' calculated surface energies exceed their liquids' measured surface tensions), and were 0.76 J/m² too high on average, most of all on nitrides, SiC and diamond, and their differences were worse than predicting none (1.04 against 0.54 J/m²). The dipole is unchecked. Where two metals' barriers were calculated to differ by 0.65 eV or more, the measured difference was typically a third of that, so a ranking of metals is the calculation's, and may not hold in real contacts. The 25 electron barriers that were calculated at 0.6 eV or less, with 1.5 eV or more for holes, were 0.5 eV too low on average. About a fifth of the library was added after this comparison: most of its magnets, ordered alloys and semimetals, every crystal of over 24 atoms, and those with Pr, Nd or a noble gas. Eleven electron barriers with those metals, seven of them Cr's, were then 0.77 eV off, or 0.43 without Cr on BN, which was 2.2 eV too low. Three more were stopped unfinished.", "properties": {"electron barrier": {"bar": "missed, with an error in a change of substrate of 0.63 eV, against a bar of 0.40 and 1.31 for predicting no change", "least_change_taken_as_resolved": "0.65 eV"}, "hole barrier": {"bar": "missed, with an error in a change of substrate of 0.80 eV, against a bar of 0.40 and 1.71 for predicting no change", "least_change_taken_as_resolved": "0.8 eV"}}, "failed": {"a barrier's change between two metals on one substrate": "an error of 0.44 eV, against a bar of 0.40 and 0.38 for predicting no change", "work of separation": "an error in a change of 1.04 J/m², against a bar of 0.45 and 0.54 for predicting no change"}}, "known_limit": "Against measurements of liquid metals on crystals with a gap, this method's works of separation did worse than predicting no change. They are those of ideal, clean faces, and can be many times the measured ones, above all on diamond, SiC and nitrides.", "warnings": ["Nothing tests how far the two crystals would react in time, or whether this interface could be grown. Other faces, endings or oxygen contents can give very different values."], "substrate": {"formula": "ZrSiO4", "space_group": "I4_1/amd", "lattice_lengths_A": [6.605, 6.605, 5.99], "face": "(100)", "cells_in_the_ending": 1, "outer_planes_before_relaxing": "O₂, Zr₂Si₂O₄ at 1.2 Å, O₂ at 2.4 Å", "on_the_relaxed_bare_face": "each element's outermost atom lies at a depth of 0.0 Å for O, 1.1 Å for Si and 1.2 Å for Zr", "hse06_gap_eV": 6.49, "r2scan_rvv10_gap_without_spin_orbit_coupling_eV": 5.27, "spin_orbit_coupling_included": true, "bare_ionisation_energy_eV": 9.0, "bare_electron_affinity_eV": 2.51}, "film": {"formula": "PtAl", "space_group": "P2_13", "lattice_lengths_A": [4.869, 4.869, 4.869], "face": "(111)", "cells_in_the_ending": 1, "outer_planes_before_relaxing": "PtAl, Pt₃ at 1.1 Å, Al₃ at 1.9 Å, PtAl at 2.9 Å", "on_the_relaxed_bare_face": "each element's outermost atom lies at a depth of 0.0 Å for Pt and 0.1 Å for Al", "note": "The lattice lengths are the unstrained crystal's, and the bare levels the strained film's.", "bare_work_function_eV": 4.63}, "fit": "2 cells of PtAl(111) on 2 of ZrSiO₄(100), with [10-1] along [010], in 79.1 Å² and 224 atoms; the film is strained by +0.4% and −4.1% in the plane and +1.9% along its normal", "values": {"electron_barrier_eV": 1.92, "hole_barrier_eV": 4.57, "work_of_separation_J_per_m2": 1.37, "shortest_distance_across_A": 1.83, "interface_dipole_eV": 0.2}, "standard_errors": {"work_of_separation_J_per_m2": 0.07, "electron_barrier_eV": 0.08, "hole_barrier_eV": 0.08, "interface_dipole_eV": 0.15}, "definitions": {"electron_barrier_eV": "The substrate's conduction edge less the Fermi level.", "hole_barrier_eV": "The Fermi level less the substrate's valence edge.", "work_of_separation_J_per_m2": "The energy to part the interface into two relaxed slabs, with the film still strained.", "shortest_distance_across_A": "The shortest distance between an atom of the substrate and one of the film.", "interface_dipole_eV": "How far joining raises the film's levels against the substrate's, from where a common vacuum level puts them.", "standard_errors": "Rough allowances for tied endings, a field in a slab, charge in r²SCAN's bands or a semimetal's gap on the k-mesh. They aren't statistical, and leave out the method's own error."}, "search": ["the learned potential PET-MAD, with D3's dispersion, relaxed 30 placings of 3 pairs of endings, and has a work of separation of 1.59 J/m² for this one", "ZrSiO₄ ends, before relaxing and in one cell of its face, in O₂, Zr₂Si₂O₄ at 1.2 Å, O₂ at 2.4 Å", "PtAl ends, before relaxing and in one cell of its face, in PtAl, Pt₃ at 1.1 Å, Al₃ at 1.9 Å, PtAl at 2.9 Å", "PtAl is chiral, and the search may have laid it in either hand"], "other_endings": ["in the same DFT with PtAl ending in Al, Pt₃ at 0.9 Å, Al₃ at 1.8 Å, PtAl at 2.7 Å, which ranks 0.13 J/m² behind: electron barrier 1.75 eV, hole barrier 4.74 eV, dipole +0.51 eV and work of separation 1.23 J/m², with a bare work function of 4.78 eV for PtAl and Al–O nearest across (its joined cell's furthest atom, of O, moved 0.37 Å)", "in the same DFT with PtAl ending in Pt₃, Al₃ at 0.9 Å, PtAl at 1.8 Å, Pt₃ at 2.8 Å, which ranks 0.40 J/m² behind: electron barrier 2.20 eV, hole barrier 4.29 eV, dipole +0.54 eV and work of separation 1.14 J/m², with a bare work function of 5.25 eV for PtAl and Al–O nearest across (its joined cell's furthest atom, of Al, moved 0.83 Å)", "another pair of endings ties with the first, in this ranking or in the potential's alone, so its values could have come first"], "bonding": "shortest distance across 1.83 Å (Al–O, the film's atom first); contacts within 1.17 times their covalent radii and 0.7 Å of both atoms' shortest: Al–O 5.1 per nm² at 1.83–1.90 Å, Pt–Zr 7.6 per nm² at 2.97–3.37 Å", "structure": {"cell_A": [[0.0, 6.605, 0.0], [-11.979, 0.0, 0.0], [0.0, 0.0, 48.0]], "symbols": "O O Zr Zr Si Si O O O O O O O O Zr Zr Si Si O O O O O O O O Zr Zr Si Si O O O O O O O O Zr Zr Si Si O O O O O O O O Zr Zr Si Si O O O O O O O O Zr Zr Si Si O O O O O O O O Zr Zr Si Si O O O O O O O O Zr Zr Si Si O O O O O O O O Zr Zr Si Si O O O O O O O O Zr Zr Si Si O O O O O O O O Zr Zr Si Si O O O O O O O O Zr Zr Si Si O O O O O O Al Al Al Pt Pt Pt Al Pt Al Al Al Pt Pt Pt Al Pt Al Al Al Pt Pt Pt Al Pt Al Al Al Pt Pt Pt Al Pt Al Al Al Pt Pt Pt Al Pt Al Al Al Pt Pt Pt Al Pt Al Al Al Pt Pt Pt Al Pt Al Al Al Pt Pt Pt Al Pt Al Al Al Pt Pt Pt Al Pt Al Al Al Pt Pt Pt Al Pt", "substrate_atoms": 144, "positions_from_the_learned_potential_A": [[-1.24, 3.3, 7.38], [-0.26, 6.6, 7.38], [-4.56, 6.6, 8.6], [-2.92, 3.3, 8.6], [-6.02, 3.3, 8.43], [-1.47, 6.6, 8.44], [-4.88, 2.11, 8.42], [-2.6, 1.19, 8.42], [-4.88, 4.49, 8.42], [-2.6, 5.41, 8.42], [-0.49, 6.6, 9.78], [-1.01, 3.3, 9.78], [-4.09, 6.6, 10.63], [-3.4, 3.3, 10.63], [-1.48, 3.3, 11.85], [-6.01, 6.61, 11.85], [-3.0, 6.6, 11.85], [-4.48, 3.3, 11.85], [-1.93, 5.38, 11.85], [-5.55, 4.52, 11.85], [-1.93, 1.22, 11.85], [-5.55, 2.08, 11.85], [-3.42, 3.3, 13.07], [-4.07, 0.0, 13.07], [-1.07, 3.3, 13.93], [-0.42, 0.0, 13.93], [-4.49, 0.0, 15.15], [-2.99, 3.3, 15.15], [-5.99, 3.3, 15.15], [-1.5, 0.0, 15.15], [-4.92, 2.08, 15.15], [-2.57, 1.22, 15.15], [-4.92, 4.52, 15.15], [-2.57, 5.39, 15.15], [-0.42, 0.0, 16.37], [-1.07, 3.3, 16.37], [-4.07, 0.0, 17.24], [-3.42, 3.3, 17.24], [-1.5, 3.3, 18.46], [-5.99, 0.0, 18.46], [-2.99, 0.0, 18.46], [-4.49, 3.3, 18.46], [-1.92, 5.39, 18.46], [-5.57, 4.52, 18.46], [-1.92, 1.22, 18.46], [-5.57, 2.08, 18.46], [-3.42, 3.3, 19.67], [-4.07, 0.0, 19.67], [-1.07, 3.3, 20.54], [-0.42, 0.0, 20.54], [-4.49, 6.6, 21.72], [-2.98, 3.3, 21.71], [-5.99, 3.31, 21.74], [-1.49, 6.6, 21.76], [-4.92, 2.09, 21.77], [-2.57, 1.21, 21.79], [-4.93, 4.53, 21.76], [-2.57, 5.38, 21.76], [-0.43, 6.56, 22.99], [-1.06, 3.26, 22.98], [-4.09, 6.55, 23.87], [-3.41, 3.36, 23.79], [-1.5, 3.23, 25.05], [-5.99, 0.03, 25.06], [-2.99, 0.01, 25.05], [-4.52, 3.29, 24.96], [-2.0, 5.34, 25.16], [-5.52, 4.54, 25.12], [-1.84, 1.15, 24.95], [-5.63, 2.12, 24.86], [-3.46, 3.01, 26.15], [-4.01, 0.36, 26.28], [-7.23, 3.3, 7.38], [-6.25, 6.6, 7.38], [-10.55, 6.6, 8.6], [-8.91, 3.3, 8.6], [-0.03, 3.3, 8.43], [-7.46, 6.6, 8.44], [-10.87, 2.11, 8.42], [-8.59, 1.19, 8.42], [-10.87, 4.49, 8.42], [-8.59, 5.41, 8.42], [-6.48, 6.6, 9.78], [-7.0, 3.3, 9.78], [-10.08, 6.6, 10.63], [-9.39, 3.3, 10.63], [-7.47, 3.3, 11.85], [-0.02, 6.61, 11.85], [-8.99, 6.6, 11.85], [-10.47, 3.3, 11.85], [-7.92, 5.38, 11.85], [-11.54, 4.52, 11.85], [-7.92, 1.22, 11.85], [-11.54, 2.08, 11.85], [-9.41, 3.3, 13.07], [-10.06, 0.0, 13.07], [-7.06, 3.3, 13.93], [-6.41, 0.0, 13.93], [-10.48, 0.0, 15.15], [-8.98, 3.3, 15.15], [0.0, 3.3, 15.15], [-7.49, 0.0, 15.15], [-10.91, 2.08, 15.15], [-8.56, 1.22, 15.15], [-10.91, 4.52, 15.15], [-8.56, 5.39, 15.15], [-6.41, 0.0, 16.37], [-7.06, 3.3, 16.37], [-10.06, 0.0, 17.24], [-9.41, 3.3, 17.24], [-7.49, 3.3, 18.46], [0.0, 0.0, 18.46], [-8.98, 0.0, 18.46], [-10.48, 3.3, 18.46], [-7.91, 5.39, 18.46], [-11.56, 4.52, 18.46], [-7.91, 1.22, 18.46], [-11.56, 2.08, 18.46], [-9.41, 3.3, 19.67], [-10.06, 0.0, 19.67], [-7.06, 3.3, 20.54], [-6.41, 0.0, 20.54], [-10.48, 6.6, 21.71], [-8.98, 3.3, 21.72], [-11.98, 3.29, 21.75], [-7.48, 0.01, 21.76], [-10.91, 2.08, 21.76], [-8.55, 1.22, 21.77], [-10.91, 4.51, 21.78], [-8.55, 5.4, 21.78], [-6.41, 0.04, 22.99], [-7.06, 3.33, 22.97], [-10.08, 0.06, 23.82], [-9.39, 3.27, 23.84], [-7.47, 3.37, 25.03], [-11.96, 6.57, 25.04], [-8.98, 6.59, 24.99], [-10.49, 3.32, 25.03], [-7.84, 5.45, 24.89], [-11.63, 4.48, 24.94], [-7.99, 1.27, 25.13], [-11.48, 2.05, 25.15], [-9.43, 3.63, 26.23], [-10.01, 6.26, 26.2], [-7.85, 4.34, 40.62], [-11.03, 3.84, 40.62], [-9.89, 0.08, 40.59], [-9.2, 2.35, 39.91], [-0.2, 5.95, 39.94], [-1.41, 3.33, 39.92], [-11.6, 1.66, 39.05], [-9.59, 4.95, 38.66], [-0.0, 4.35, 37.88], [-8.96, 0.65, 37.87], [-7.82, 3.28, 37.88], [-1.19, 2.29, 36.98], [-10.23, 2.66, 36.99], [-11.36, 0.04, 36.97], [-9.58, 4.98, 36.1], [-1.61, 4.95, 35.89], [-9.95, 1.04, 35.01], [-0.99, 0.64, 35.02], [-11.81, 3.29, 35.03], [-11.2, 5.6, 34.12], [-8.2, 5.99, 34.13], [-9.36, 3.33, 34.11], [-1.59, 4.98, 33.24], [-11.59, 1.65, 33.04], [-7.97, 4.36, 32.14], [-10.94, 3.94, 32.15], [-9.81, 6.6, 32.15], [-9.15, 2.3, 31.28], [-0.23, 5.99, 31.31], [-1.36, 3.33, 31.26], [-11.58, 1.69, 30.41], [-9.57, 4.98, 30.12], [-11.93, 4.35, 29.33], [-8.9, 0.61, 29.21], [-7.8, 3.3, 29.24], [-1.17, 2.3, 28.19], [-10.23, 2.66, 28.59], [-11.39, 0.15, 28.42], [-9.51, 5.0, 27.47], [-7.37, 1.57, 27.46], [-1.86, 1.04, 40.62], [-5.04, 0.53, 40.62], [-3.9, 3.38, 40.59], [-3.21, 5.65, 39.91], [-6.19, 2.65, 39.94], [-7.4, 0.02, 39.92], [-5.61, 4.96, 39.05], [-3.6, 1.65, 38.66], [-5.99, 1.05, 37.88], [-2.97, 3.95, 37.87], [-1.83, 6.58, 37.88], [-7.18, 5.59, 36.98], [-4.24, 5.96, 36.99], [-5.38, 3.34, 36.97], [-3.59, 1.67, 36.1], [-7.6, 1.65, 35.89], [-3.96, 4.35, 35.01], [-6.98, 3.94, 35.02], [-5.82, 6.59, 35.03], [-5.21, 2.29, 34.12], [-2.21, 2.68, 34.13], [-3.37, 0.03, 34.11], [-7.58, 1.68, 33.24], [-5.6, 4.95, 33.04], [-1.99, 1.06, 32.14], [-4.95, 0.63, 32.15], [-3.82, 3.3, 32.15], [-3.16, 5.6, 31.26], [-6.22, 2.68, 31.31], [-7.35, 0.03, 31.25], [-5.6, 4.96, 30.4], [-3.61, 1.67, 30.13], [-5.95, 1.01, 29.31], [-2.9, 3.91, 29.22], [-1.83, 0.07, 29.25], [-7.13, 5.51, 28.2], [-4.25, 5.9, 28.58], [-5.38, 3.35, 28.42], [-3.58, 1.75, 27.46], [-1.32, 4.99, 27.5]], "relaxed_positions_A": [[-1.24, 3.3, 7.38], [-0.26, 6.6, 7.38], [-4.56, 6.6, 8.6], [-2.92, 3.3, 8.6], [-6.02, 3.3, 8.43], [-1.47, 6.6, 8.44], [-4.88, 2.11, 8.42], [-2.6, 1.19, 8.42], [-4.88, 4.49, 8.42], [-2.6, 5.41, 8.42], [-0.49, 6.6, 9.78], [-1.01, 3.3, 9.78], [-4.09, 6.6, 10.63], [-3.4, 3.3, 10.63], [-1.48, 3.3, 11.85], [-6.01, 6.61, 11.85], [-3.0, 6.6, 11.85], [-4.48, 3.3, 11.85], [-1.93, 5.38, 11.85], [-5.55, 4.52, 11.85], [-1.93, 1.22, 11.85], [-5.55, 2.08, 11.85], [-3.42, 3.3, 13.07], [-4.07, 0.0, 13.07], [-1.07, 3.3, 13.93], [-0.42, 0.0, 13.93], [-4.49, 0.0, 15.15], [-2.99, 3.3, 15.15], [-5.99, 3.3, 15.15], [-1.5, 0.0, 15.15], [-4.92, 2.08, 15.15], [-2.57, 1.22, 15.15], [-4.92, 4.52, 15.15], [-2.57, 5.39, 15.15], [-0.42, 0.0, 16.37], [-1.07, 3.3, 16.37], [-4.07, 0.0, 17.24], [-3.42, 3.3, 17.24], [-1.5, 3.3, 18.46], [-5.99, 0.0, 18.46], [-2.99, 0.0, 18.46], [-4.49, 3.3, 18.46], [-1.92, 5.39, 18.46], [-5.57, 4.52, 18.46], [-1.92, 1.22, 18.46], [-5.57, 2.08, 18.46], [-3.42, 3.3, 19.67], [-4.07, 0.0, 19.67], [-1.07, 3.3, 20.54], [-0.42, 0.0, 20.54], [-4.5, 6.6, 21.76], [-2.98, 3.3, 21.75], [-5.99, 3.3, 21.76], [-1.5, 6.59, 21.77], [-4.91, 2.09, 21.75], [-2.57, 1.2, 21.77], [-4.93, 4.53, 21.75], [-2.57, 5.38, 21.76], [-0.42, 6.55, 22.98], [-1.07, 3.27, 22.98], [-4.1, 6.56, 23.88], [-3.43, 3.34, 23.79], [-1.52, 3.23, 25.12], [-6.01, 0.02, 25.1], [-2.99, 0.02, 25.05], [-4.53, 3.28, 24.97], [-2.0, 5.35, 25.15], [-5.53, 4.55, 25.09], [-1.84, 1.16, 24.9], [-5.65, 2.11, 24.9], [-3.47, 3.02, 26.16], [-3.98, 0.38, 26.3], [-7.23, 3.3, 7.38], [-6.25, 6.6, 7.38], [-10.55, 6.6, 8.6], [-8.91, 3.3, 8.6], [-0.03, 3.3, 8.43], [-7.46, 6.6, 8.44], [-10.87, 2.11, 8.42], [-8.59, 1.19, 8.42], [-10.87, 4.49, 8.42], [-8.59, 5.41, 8.42], [-6.48, 6.6, 9.78], [-7.0, 3.3, 9.78], [-10.08, 6.6, 10.63], [-9.39, 3.3, 10.63], [-7.47, 3.3, 11.85], [-0.02, 6.61, 11.85], [-8.99, 6.6, 11.85], [-10.47, 3.3, 11.85], [-7.92, 5.38, 11.85], [-11.54, 4.52, 11.85], [-7.92, 1.22, 11.85], [-11.54, 2.08, 11.85], [-9.41, 3.3, 13.07], [-10.06, 0.0, 13.07], [-7.06, 3.3, 13.93], [-6.41, 0.0, 13.93], [-10.48, 0.0, 15.15], [-8.98, 3.3, 15.15], [0.0, 3.3, 15.15], [-7.49, 0.0, 15.15], [-10.91, 2.08, 15.15], [-8.56, 1.22, 15.15], [-10.91, 4.52, 15.15], [-8.56, 5.39, 15.15], [-6.41, 0.0, 16.37], [-7.06, 3.3, 16.37], [-10.06, 0.0, 17.24], [-9.41, 3.3, 17.24], [-7.49, 3.3, 18.46], [0.0, 0.0, 18.46], [-8.98, 0.0, 18.46], [-10.48, 3.3, 18.46], [-7.91, 5.39, 18.46], [-11.56, 4.52, 18.46], [-7.91, 1.22, 18.46], [-11.56, 2.08, 18.46], [-9.41, 3.3, 19.67], [-10.06, 0.0, 19.67], [-7.06, 3.3, 20.54], [-6.41, 0.0, 20.54], [-10.49, 6.6, 21.74], [-8.98, 3.3, 21.75], [-11.98, 3.29, 21.77], [-7.48, 0.01, 21.77], [-10.91, 2.08, 21.75], [-8.56, 1.22, 21.75], [-10.9, 4.51, 21.76], [-8.56, 5.4, 21.77], [-6.4, 0.05, 22.98], [-7.07, 3.32, 22.97], [-10.09, 0.07, 23.82], [-9.4, 3.28, 23.85], [-7.49, 3.38, 25.06], [-11.97, 6.58, 25.07], [-8.98, 6.59, 24.98], [-10.5, 3.33, 25.04], [-7.85, 5.45, 24.82], [-11.63, 4.49, 24.94], [-8.0, 1.27, 25.11], [-11.47, 2.05, 25.15], [-9.42, 3.64, 26.24], [-10.0, 6.25, 26.2], [-7.79, 4.36, 40.66], [-10.97, 3.85, 40.66], [-9.83, 0.09, 40.62], [-9.14, 2.36, 39.95], [-0.14, 5.97, 39.98], [-1.35, 3.34, 39.96], [-11.53, 1.67, 39.09], [-9.53, 4.96, 38.7], [0.06, 4.36, 37.92], [-8.89, 0.66, 37.91], [-7.76, 3.3, 37.92], [-1.13, 2.3, 37.02], [-10.16, 2.68, 37.03], [-11.3, 0.05, 37.01], [-9.52, 4.99, 36.14], [-1.54, 4.96, 35.93], [-9.89, 1.06, 35.05], [-0.93, 0.65, 35.06], [-11.75, 3.3, 35.07], [-11.14, 5.61, 34.16], [-8.14, 6.0, 34.17], [-9.29, 3.35, 34.15], [-1.53, 5.0, 33.28], [-11.52, 1.66, 33.08], [-7.9, 4.38, 32.18], [-10.87, 3.95, 32.19], [-9.76, 6.62, 32.19], [-9.08, 2.31, 31.3], [-0.17, 6.0, 31.33], [-1.29, 3.35, 31.26], [-11.52, 1.71, 30.45], [-9.51, 4.99, 30.14], [-11.86, 4.35, 29.36], [-8.83, 0.61, 29.25], [-7.73, 3.33, 29.27], [-1.1, 2.31, 28.11], [-10.14, 2.66, 28.63], [-11.35, 0.18, 28.5], [-9.41, 5.04, 27.49], [-7.33, 1.56, 27.48], [-1.8, 1.05, 40.66], [-4.98, 0.55, 40.66], [-3.84, 3.4, 40.62], [-3.15, 5.66, 39.95], [-6.12, 2.66, 39.98], [-7.34, 0.04, 39.96], [-5.54, 4.98, 39.09], [-3.54, 1.66, 38.7], [-5.93, 1.06, 37.92], [-2.9, 3.96, 37.91], [-1.77, 6.6, 37.92], [-7.12, 5.61, 37.02], [-4.17, 5.98, 37.03], [-5.31, 3.35, 37.01], [-3.53, 1.69, 36.14], [-7.53, 1.66, 35.93], [-3.9, 4.36, 35.05], [-6.92, 3.95, 35.06], [-5.76, 6.6, 35.07], [-5.15, 2.31, 34.16], [-2.15, 2.7, 34.17], [-3.3, 0.05, 34.15], [-7.52, 1.69, 33.28], [-5.53, 4.97, 33.08], [-1.92, 1.08, 32.18], [-4.89, 0.64, 32.19], [-3.77, 3.32, 32.19], [-3.09, 5.61, 31.29], [-6.17, 2.69, 31.33], [-7.29, 0.05, 31.26], [-5.54, 4.99, 30.44], [-3.55, 1.67, 30.16], [-5.9, 1.01, 29.34], [-2.81, 3.91, 29.23], [-1.76, 0.09, 29.28], [-7.03, 5.51, 28.12], [-4.16, 5.91, 28.63], [-5.31, 3.35, 28.5], [-3.49, 1.77, 27.49], [-1.23, 4.98, 27.51]], "largest_force_eV_per_A": 0.053}, "run_times": ["structure search with the learned potential PET-MAD and D3 (224 atoms): 483 s on 16 vCPUs (Intel Xeon).", "r²SCAN+rVV10 potentials and edges of a bulk crystal in our DFT code (12 atoms): 5 s on 16 vCPUs (AMD EPYC).", "HSE06 band edges of a bulk crystal in our DFT code (12 atoms): 9 s on 16 vCPUs (AMD EPYC).", "r²SCAN+rVV10 relaxation of a slab in our DFT code, 7 runs (80 to 224 atoms): 95 to 2,029 s each on 16 vCPUs (AMD EPYC, Intel Xeon).", "r²SCAN+rVV10 single point of a slab in our DFT code, 3 runs (224 atoms): 416 to 537 s each on 60 vCPUs (Intel Xeon).", "r²SCAN+rVV10 single point of a slab in our DFT code, 4 runs (80 to 144 atoms): 94 to 140 s each on 16 vCPUs (AMD EPYC)."]}